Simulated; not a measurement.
{"formula": "Ba5Pd2AlO11", "space_group": "Pnma", "property": "Bader charges", "method": {"name": "r²SCAN, with Bader's analysis of the density", "program": "our DFT code", "known_error": "In our tests on over 100 crystals, our DFT code's and VASP's mean charges of an element differed by 0.01 e in the median, and by about 0.3 e at most, in perchlorates, where our DFT code's match a calculation with all the electrons."}, "notes": ["Sites are numbered by element in the order of the structure's list, and are given only where an element's atoms differ by 0.05 e or more.", "A Bader charge is not an oxidation state: in a salt it's usually smaller, and in an alloy it also counts how the atoms share the space.", "Our own script averages the atoms' charges, and gives any maximum of the density on a bond between two like atoms of a non-metal or metalloid to those atoms.", "Electrons between the atoms, as in an electride, count as an atom's unless the density has a maximum there.", "The remaining notes are on the crystal's structure and ground state.", "Without a U, r²SCAN can turn an insulating oxide or halide with moments into a metal.", "r²SCAN can give a metal moments that are too large, or that the real one lacks, and can choose the wrong order."], "caution": "The crystal's structure or ground state is in some doubt; see the notes after the results.", "values": {"mean_charges_e": {"Ba": 1.59, "Pd": 1.49, "Al": 2.54, "O": -1.22}, "charges_of_unlike_sites_e": {"O1": -1.1, "O2": -1.58, "O3": -1.58, "O4": -1.13, "O5": -1.05, "O6": -1.03, "O7": -1.07, "O8": -1.41}, "mean_basin_volumes_Å3": {"Ba": 23.4, "Pd": 10.4, "Al": 3.4, "O": 14.4}}, "structure": {"cell": {"a": 18.768, "b": 5.758, "c": 11.108}, "sites": [["Ba", "4c", 0.0284, 0.25, 0.1038], ["Ba", "4c", 0.0683, 0.25, 0.4743], ["Ba", "4c", 0.2474, 0.25, 0.8792], ["Ba", "4c", 0.3259, 0.25, 0.5536], ["Ba", "4c", 0.3627, 0.25, 0.1956], ["Pd", "4c", 0.0672, 0.25, 0.7948], ["Pd", "4c", 0.4339, 0.25, 0.7971], ["Al", "4c", 0.1897, 0.25, 0.2453], ["O", "4c", 0.1514, 0.25, 0.6896], ["O", "4c", 0.2299, 0.25, 0.1041], ["O", "4c", 0.2505, 0.25, 0.3625], ["O", "4c", 0.4084, 0.25, 0.9686], ["O", "4c", 0.4702, 0.25, 0.6234], ["O", "8d", 0.0127, 0.0218, 0.6831], ["O", "8d", 0.1022, 0.0131, 0.9033], ["O", "8d", 0.1373, 0.5016, 0.2573]], "relaxed_in": "r²SCAN", "starting_structure": "a guess, made by putting other elements into another crystal's structure, and relaxing or resizing it with learned potentials"}, "ground_state": {"method": "r²SCAN", "program": "our DFT code", "energy_above_hull_meV_per_atom": 15, "magnetic_order": "ferromagnetic", "kind_of_order_is_decided_in_this_method": false}, "notes_on_the_results": {"notes": ["The remaining notes are on the crystal's structure and ground state.", "The magnetic order is undecided, since the lowest states are too close to rank with confidence.", "The ground state's Fermi level lies about 0.1 eV below a gap of about 1.9 eV, with 4 holes between them for every 76 atoms."]}, "run_times": {"this_property": ["Our DFT code, r²SCAN single point with Bader charges (76 atoms, 72 k-points, spin-polarised): 18 min on 16 vCPUs (Intel Xeon)."]}}